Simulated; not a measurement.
{"property": "nucleation of a metal on a surface: a small cluster, flat against heaped", "metal": "Sb", "atoms": 4, "substrate": "TiN(111), with a full layer of O in the places of the next N", "series": ["Sb clusters on TiN(111), with a full layer of O in the places of the next N, by the number of atoms", "Clusters of 4 atoms on TiN(111), with a full layer of O in the places of the next N, by the metal", "Clusters of 4 Sb atoms, by the substrate"], "slab": "The slab was cut from the bulk crystal, with 7 atomic layers, of which 4 are Ti. The lowest 3 are held at the bulk's places. A held layer of O covers its back. Its cell has 108 atoms. The full, ordered layer is an idealised ending.", "method": "Plane-wave PAW DFT, with a dipole correction, a 3×3 k-mesh and 0.15 eV of Gaussian smearing, from which the energies are extrapolated to none. r²SCAN+rVV10 (cutoff 570 eV) chose the structures. RPBE (510 eV) and PBEsol (510 eV) relaxed those again wherever they give a value, with no wider search. All are on r²SCAN+rVV10's lattice. In the DFT code each final energy had a search for lower electronic states with collinear spins, which doesn't try every magnetic order. There is no spin–orbit, zero-point or thermal term, and no vibrations were calculated. The free atom is in each method's lowest state, which needn't be the real atom's.", "search": "The learned potentials PET-MAD-S v1.6.0 and PET-OMat-S v1.0.0 (with D3) and a third one relaxed 450 random, grown and altered starts, and any that split or came within 4.3 Å of its periodic image was dropped. r²SCAN+rVV10 at 450 eV on a 2×2 k-mesh shifted off Γ began to relax 17 of their low structures, and went on with 6, of which 3 had the full settings. A potential also chose some of the relaxations' steps, but every structure here ends on DFT's own forces (at most 0.06 eV/Å, or 0.08 in the other relaxed methods).", "definitions": "A cluster is heaped if an atom sits on top of others, or stands over 1.2 Å above one and clearly further from the slab, so an upright one counts. Any other is called flat, and can be tilted, puckered or even three-dimensional. Either may be a saddle. One under which a bond of the slab has parted counts apart, as reacted. Reactions, alloying and defects weren't searched for. But for their difference, the energies are of the lower of flat and heaped, and a positive binding is a gain.", "known_errors": "This method missed our own marks against measurements. In r²SCAN+rVV10, dimers' binding on metals had a median error of 47% (0.09 eV; always guessing the measured median gives 34%), too strong in 6 of 14, with the right sign in 10 of 11 changes over 0.1 eV. Lone atoms' binding, nearly all on metals, had a median error of 26% (0.53 eV; always guessing the measured median gives 15%), too strong in 21 of 26, with the right sign in 48 of 62 changes over 0.1 eV. Whether the flat cluster of six is the lower gave the observed wetting in 50 of 59 pairs, and wrongly said 'wets' in 9 and 'does not wet' in 0, while guessing that metals alone are wetted gets 50. No nitride, silica or passivated face was among these. A search of twice the effort from another seed, on 25 random pairs of this sort, ended over 0.1 eV lower for 8 of 129 structures and as much higher for 1 (by at most 1.2 eV, or 11% of that one's binding against free atoms). It found 6 forms that the first hadn't, and missed 3. With a denser mesh (and a metal one layer thicker) or a wider sheet, the binding per atom of 12 clusters of four against free atoms moved by at most 0.09 eV (2%). Heaped less flat moved by at most 0.11 eV (10% of its mean size), but for one case whose new search missed the lowest heap, by 2.0 eV.", "note": "Its flat form's atoms differ in height by 1.0 Å, so that form isn't a level layer.", "energies_eV": {"heaped less flat, for the whole cluster (positive if flat is lower)": {"r²SCAN+rVV10": -1.0, "RPBE": -1.56, "PBEsol": -0.87}, "binding per atom, against lone adatoms": {"r²SCAN+rVV10": 1.77, "RPBE": 1.91, "PBEsol": 1.62}, "binding of the last atom, against a lone adatom": {"r²SCAN+rVV10": 2.34, "RPBE": 2.88, "PBEsol": 2.14}, "binding per atom, against free atoms": {"r²SCAN+rVV10": 2.41, "RPBE": 2.13, "PBEsol": 2.66}, "binding against two clusters, of 2 and 2 atoms": {"r²SCAN+rVV10": 2.9, "RPBE": 3.55, "PBEsol": 2.73}}, "agreement_on_the_sign": {"heaped less flat, for the whole cluster (positive if flat is lower)": "all 3 methods agree", "binding per atom, against lone adatoms": "all 3 methods agree"}, "structures_in_r²SCAN+rVV10": {"surface_cell_ang": [[10.35, 0.0], [-5.17, 8.96]], "flat": {"shape": "three-dimensional", "raised_atoms": 0, "distances_between_neighbours_ang": [2.87, 2.87, 2.88, 2.88, 2.88], "each_atom's_nearest_in_the_slab_ang": ["O 3.19", "O 2.09", "O 3.19", "O 2.08"], "heights_over_the_clean_slab's_highest_atom_but_H_ang": [3.19, 2.24, 3.19, 2.23], "largest_move_of_a_slab_atom_but_H_ang": 0.19, "bader_charge_e": 1.41, "atoms'_Hirshfeld_moments_muB": [0.0, 0.0, 0.0, 0.0], "moment_of_the_cell_muB": 0.0, "work_function_eV": 4.09, "binding_within_the_cluster_lifted_off_and_frozen_eV": 7.16, "binding_of_that_frozen_cluster_to_the_slab_eV": 1.48, "distance_to_its_periodic_image_ang": 5.7, "atoms_from_its_middle_ang": ["Sb 0.00 1.44 0.48", "Sb 2.30 0.00 -0.47", "Sb 0.00 -1.44 0.48", "Sb -2.30 0.01 -0.48"], "nearest_slab_atoms_ang": ["O -2.51 -0.01 -2.56", "O 2.48 -0.01 -2.55", "O -0.02 -1.50 -2.71", "O -0.02 1.49 -2.71"]}, "heaped": {"shape": "three-dimensional", "raised_atoms": 1, "distances_between_neighbours_ang": [2.82, 2.82, 2.82, 2.83, 2.83, 2.83], "each_atom's_nearest_in_the_slab_ang": ["O 3.59", "O 3.59", "O 3.59", "O 5.51"], "heights_over_the_clean_slab's_highest_atom_but_H_ang": [3.19, 3.19, 3.19, 5.5], "largest_move_of_a_slab_atom_but_H_ang": 0.02, "bader_charge_e": 0.15, "atoms'_Hirshfeld_moments_muB": [0.0, 0.0, 0.0, 0.0], "moment_of_the_cell_muB": 0.0, "work_function_eV": 5.41, "binding_within_the_cluster_lifted_off_and_frozen_eV": 9.06, "binding_of_that_frozen_cluster_to_the_slab_eV": 0.59, "distance_to_its_periodic_image_ang": 7.9, "atoms_from_its_middle_ang": ["Sb -0.72 1.46 -0.58", "Sb -0.90 -1.36 -0.58", "Sb 1.63 -0.10 -0.58", "Sb 0.00 0.00 1.73"], "nearest_slab_atoms_ang": ["O 0.00 0.00 -3.78", "O -2.58 -1.49 -3.77", "O 2.59 -1.49 -3.77", "O 0.00 2.99 -3.77", "O -2.58 1.50 -3.77", "O 0.00 -2.99 -3.77", "O 2.59 1.49 -3.77"]}}, "lone_adatom": {"binding_against_the_free_atom_eV": {"r²SCAN+rVV10": 0.64, "RPBE": 0.23, "PBEsol": 1.04}, "in_r²SCAN+rVV10": {"each_atom's_nearest_in_the_slab_ang": ["O 2.05, O 2.05"], "heights_over_the_clean_slab's_highest_atom_but_H_ang": [1.72], "largest_move_of_a_slab_atom_but_H_ang": 0.23, "bader_charge_e": 1.3, "atoms'_Hirshfeld_moments_muB": [0.8], "moment_of_the_cell_muB": 0.9, "work_function_eV": 4.32}}, "free_atom's_unpaired_electrons": {"r²SCAN+rVV10": 3.0, "RPBE": 3.0, "PBEsol": 3.0}, "clean_slab_in_r²SCAN+rVV10": {"work_function_eV": 5.64}, "other_runs": "Those of the lone adatom, the clean slab and the other references are in this pair's record of two atoms, and each smaller cluster's in its own.", "run_times": ["relaxations with a learned potential, and not DFT, 5 runs (112 atoms): 1 to 22 s each on one shared H100.", "search for a cluster's structures on the learned potential PET-MAD-S v1.6.0 (112 atoms): 551 s on 8 vCPUs (Intel Xeon).", "search for a cluster's structures on the learned potential PET-OMat-S v1.0.0 (112 atoms): 503 s on 8 vCPUs (AMD EPYC).", "r²SCAN+rVV10 points of a first look at a cluster, in the DFT code, 6 runs (112 atoms): 79 to 93 s each on 8 vCPUs (AMD EPYC, AMD EPYC 9755, Intel Xeon).", "r²SCAN+rVV10 points of a first look at a cluster (first steps chosen on PET-MAD-S v1.6.0, corrected to them), in the DFT code, 6 runs (112 atoms): 96 to 319 s each on 8 vCPUs (AMD EPYC, AMD EPYC 9755, Intel Xeon).", "r²SCAN+rVV10 points of a first look at a cluster (first steps chosen on PET-OMat-S v1.0.0, corrected to them), in the DFT code, 5 runs (112 atoms): 93 to 169 s each on 8 vCPUs (AMD EPYC, AMD EPYC 9755, Intel Xeon).", "r²SCAN+rVV10 points that relax a cluster (first steps chosen on PET-OMat-S v1.0.0, corrected to them), in the DFT code, 2 runs (112 atoms): 114 to 160 s each on 8 vCPUs (AMD EPYC, Intel Xeon).", "r²SCAN+rVV10 points that relax a cluster (first steps chosen on PET-MAD-S v1.6.0, corrected to them), in the DFT code (112 atoms): 223 s on 8 vCPUs (Intel Xeon).", "r²SCAN+rVV10 points that relax a cluster, with the search for lower states (first steps chosen on PET-OMat-S v1.0.0, corrected to them), in the DFT code (112 atoms): 782 s on 32 vCPUs (Intel Xeon).", "r²SCAN+rVV10 points that relax a cluster, with the search for lower states, in the DFT code (112 atoms): 985 s on 32 vCPUs (AMD EPYC).", "r²SCAN+rVV10 points that relax a cluster, with the search for lower states (first steps chosen on PET-MAD-S v1.6.0, corrected to them), in the DFT code (112 atoms): 368 s on 32 vCPUs (AMD EPYC).", "RPBE points that relax a cluster, with the search for lower states (first steps chosen on PET-OMat-S v1.0.0, corrected to them), in the DFT code (112 atoms): 730 s on 32 vCPUs (Intel Xeon).", "PBEsol points that relax a cluster, with the search for lower states (first steps chosen on PET-OMat-S v1.0.0, corrected to them), in the DFT code (112 atoms): 372 s on 32 vCPUs (Intel Xeon).", "r²SCAN+rVV10 single points of a cluster lifted off its slab, with the search for lower states, in the DFT code, 2 runs (4 atoms): 132 to 139 s each on 8 vCPUs (Intel Xeon).", "RPBE points that relax a cluster, with the search for lower states, in the DFT code (112 atoms): 314 s on 32 vCPUs (AMD EPYC).", "PBEsol points that relax a cluster, with the search for lower states, in the DFT code (112 atoms): 269 s on 32 vCPUs (Intel Xeon)."]}